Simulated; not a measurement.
{"material": "P6/mmm LaGa₂(0001) on F-43m AlP(110)", "family": "metals on semiconductors and insulators", "design": {"substrate": "AlP", "film": "LaGa2", "fit": 1}, "method": "One abrupt interface between two stoichiometric slabs in vacuum, at 0 K, with the film strained to the substrate. Indices are on the axes of each space group's standard setting. Each crystal was relaxed beforehand in r²SCAN+rVV10 in VASP. The learned potential PET-MAD ranked its faces and endings, and with D3 chose the arrangement, and but for magnetic metals and some other magnets set the film's thinning and inner displacements and each slab's far face, which DFT holds as they are. r²SCAN+rVV10 in our DFT code (PAW, 480 eV, dipole correction) relaxed up to 6 Å on each side of the interface, and the same atoms of each slab alone, for up to three pairs of endings. The values are those of the pair with the highest work of separation less the cost of its two cuts, which is the potential's less what the bare slabs gain in DFT. Band edges are those of the unstrained bulk crystals in HSE06, plus any spin–orbit shift from r²SCAN in VASP, lined up by the atoms' potentials in each slab's middle, and followed to the interface along any field there.", "check_against_measurements": {"summary": "The barriers were compared with published measurements on 249 pairs, whatever face was measured and with a pair's two barriers related by its measured gap, and were 0.45 eV off for electrons and 0.53 for holes (root mean square), with the largest misses on wide gaps. Their differences between two substrates under one metal beat predicting none, though for electrons only narrowly without the gaps of over 5 eV, but those between two metals on one substrate didn't: they were 0.44 eV off against 0.38, though 70% of those measured at 0.2 eV or more had the right sign. The works were compared with those of 62 pairs, mostly from liquid drops on ceramics or glass and then raised by 28% (the median by which the solid metals' calculated surface energies exceed their liquids' measured surface tensions), and were 0.76 J/m² too high on average, most of all on nitrides, SiC and diamond, and their differences were worse than predicting none (1.04 against 0.54 J/m²). The dipole is unchecked. Where two metals' barriers were calculated to differ by 0.65 eV or more, the measured difference was typically a third of that, so a ranking of metals is the calculation's, and may not hold in real contacts. The 25 electron barriers that were calculated at 0.6 eV or less, with 1.5 eV or more for holes, were 0.5 eV too low on average. About a fifth of the library was added after this comparison: most of its magnets, ordered alloys and semimetals, every crystal of over 24 atoms, and those with Pr, Nd or a noble gas. Eleven electron barriers with those metals, seven of them Cr's, were then 0.77 eV off, or 0.43 without Cr on BN, which was 2.2 eV too low. Three more were stopped unfinished.", "properties": {"electron barrier": {"bar": "missed, with an error in a change of substrate of 0.63 eV, against a bar of 0.40 and 1.31 for predicting no change", "least_change_taken_as_resolved": "0.65 eV"}, "hole barrier": {"bar": "missed, with an error in a change of substrate of 0.80 eV, against a bar of 0.40 and 1.71 for predicting no change", "least_change_taken_as_resolved": "0.8 eV"}}, "failed": {"a barrier's change between two metals on one substrate": "an error of 0.44 eV, against a bar of 0.40 and 0.38 for predicting no change", "work of separation": "an error in a change of 1.04 J/m², against a bar of 0.45 and 0.54 for predicting no change"}}, "known_limit": "Against measurements of liquid metals on crystals with a gap, this method's works of separation did worse than predicting no change. They are those of ideal, clean faces, and can be many times the measured ones, above all on diamond, SiC and nitrides. Our DFT code often warns that a k-mesh, which is shifted off Γ, lacks the crystal's symmetry. For 107 bulk crystals with that warning, the HSE06 gaps were within 0.1 eV of VASP's. Its effect on the slabs is untested.", "warnings": ["Nothing tests how far the two crystals would react in time, or whether this interface could be grown. Other faces, endings or oxygen contents can give very different values."], "substrate": {"formula": "AlP", "space_group": "F-43m", "lattice_lengths_A": [5.464, 5.464, 5.464], "face": "(110)", "cells_in_the_ending": 1, "outer_planes_before_relaxing": "AlP, AlP at 1.9 Å", "on_the_relaxed_bare_face": "each element's outermost atom lies at a depth of 0.0 Å for P and 0.6 Å for Al", "hse06_gap_eV": 2.27, "r2scan_rvv10_gap_without_spin_orbit_coupling_eV": 1.86, "spin_orbit_coupling_included": false, "bare_ionisation_energy_eV": 6.29, "bare_electron_affinity_eV": 4.02}, "film": {"formula": "LaGa2", "space_group": "P6/mmm", "lattice_lengths_A": [4.283, 4.283, 4.457], "face": "(0001)", "cells_in_the_ending": 1, "outer_planes_before_relaxing": "La, Ga₂ at 2.2 Å", "on_the_relaxed_bare_face": "each element's outermost atom lies at a depth of 0.0 Å for La and 1.8 Å for Ga", "note": "The lattice lengths are the unstrained crystal's, and the bare levels the strained film's.", "bare_work_function_eV": 3.22}, "fit": "5 cells of LaGa₂(0001) on 4 of AlP(110), with [1-100] along [1-10], in 84.4 Å² and 125 atoms; the film is strained by +4.2% and +2.1% in the plane and −3.4% along its normal", "values": {"electron_barrier_eV": 1.12, "hole_barrier_eV": 1.14, "work_of_separation_J_per_m2": 1.73, "shortest_distance_across_A": 2.73, "interface_dipole_eV": -1.92}, "standard_errors": {}, "definitions": {"electron_barrier_eV": "The substrate's conduction edge less the Fermi level.", "hole_barrier_eV": "The Fermi level less the substrate's valence edge.", "work_of_separation_J_per_m2": "The energy to part the interface into two relaxed slabs, with the film still strained.", "shortest_distance_across_A": "The shortest distance between an atom of the substrate and one of the film.", "interface_dipole_eV": "How far joining raises the film's levels against the substrate's, from where a common vacuum level puts them."}, "search": ["the learned potential PET-MAD, with D3's dispersion, relaxed 32 placings of 2 pairs of endings, and has a work of separation of 1.68 J/m² for this one", "AlP ends, before relaxing and in one cell of its face, in AlP, AlP at 1.9 Å", "LaGa₂ ends, before relaxing and in one cell of its face, in La, Ga₂ at 2.2 Å"], "other_endings": ["in the same DFT with LaGa₂ ending in Ga₂, La at 2.2 Å, which ranks 0.56 J/m² behind: electron barrier 0.60 eV, hole barrier 1.67 eV, dipole −0.43 eV and work of separation 1.17 J/m², with a bare work function of 4.19 eV for LaGa₂ and Ga–P nearest across (its joined cell's furthest atom, of Ga, moved 0.40 Å)"], "bonding": "shortest distance across 2.73 Å (La–P, the film's atom first); contacts within 1.17 times their covalent radii and 0.7 Å of both atoms' shortest: La–P 7.1 per nm² at 2.73–3.40 Å, La–Al 8.3 per nm² at 3.18–3.40 Å", "structure": {"cell_A": [[-7.727, 0.0, 0.0], [-3.863, -10.927, 0.0], [0.0, 0.0, 43.2]], "symbols": "Al P Al P Al P Al P Al P Al P Al P Al P Al P Al P Al P Al P Al P Al P Al P Al P Al P Al P Al P Al P Al P Al P Al P Al P Al P Al P Al P Al P Al P Al P Al P Al P Al P Al P Al P Al P Al P Al P Al P Al P Ga Ga La Ga Ga La Ga Ga La Ga Ga La Ga Ga La Ga Ga La Ga Ga La Ga Ga La Ga Ga La Ga Ga La Ga Ga La Ga Ga La Ga Ga La Ga Ga La Ga Ga La", "substrate_atoms": 80, "positions_from_the_learned_potential_A": [[-5.8, -3.14, 7.12], [-7.73, -4.24, 6.51], [-7.73, -5.46, 8.53], [-5.8, -1.36, 8.63], [-5.79, -2.75, 10.57], [-7.73, -4.12, 10.53], [-7.73, -5.46, 12.47], [-5.8, -1.37, 12.47], [-5.8, -2.73, 14.41], [-7.73, -4.1, 14.41], [-7.73, -5.46, 16.34], [-5.8, -1.37, 16.34], [-5.8, -2.73, 18.27], [-7.73, -4.1, 18.27], [-7.72, -5.44, 20.21], [-5.79, -1.39, 20.21], [-5.81, -2.66, 22.21], [-7.69, -4.12, 22.18], [-7.57, -5.57, 24.09], [-5.86, -1.23, 24.15], [-1.94, -3.14, 7.12], [-3.87, -4.24, 6.51], [-3.86, -5.46, 8.53], [-1.93, -1.36, 8.63], [-1.93, -2.75, 10.57], [-3.86, -4.12, 10.53], [-3.86, -5.46, 12.47], [-1.93, -1.37, 12.47], [-1.93, -2.73, 14.41], [-3.86, -4.1, 14.41], [-3.86, -5.46, 16.34], [-1.93, -1.37, 16.34], [-1.93, -2.73, 18.27], [-3.86, -4.1, 18.27], [-3.87, -5.45, 20.21], [-1.93, -1.37, 20.21], [-1.92, -2.79, 22.11], [-3.89, -4.09, 22.16], [-3.97, -5.51, 24.07], [-1.93, -1.57, 24.1], [-5.8, -8.6, 7.12], [-7.73, -9.7, 6.51], [-7.73, -10.92, 8.53], [-5.8, -6.83, 8.63], [-5.79, -8.21, 10.57], [-7.73, -9.59, 10.53], [-3.86, 0.0, 12.47], [-5.8, -6.83, 12.47], [-5.8, -8.2, 14.41], [-7.73, -9.56, 14.41], [-3.86, 0.0, 16.34], [-5.8, -6.83, 16.34], [-5.8, -8.2, 18.27], [-7.73, -9.56, 18.27], [-3.88, -0.02, 20.18], [-5.8, -6.8, 20.14], [-5.8, -8.27, 21.94], [-7.75, -9.58, 22.12], [-3.78, -0.1, 24.0], [-5.77, -7.07, 23.87], [-9.66, -8.6, 7.12], [-3.87, -9.7, 6.51], [-3.86, -10.92, 8.53], [-9.66, -6.83, 8.63], [-9.66, -8.21, 10.57], [-3.86, -9.59, 10.53], [0.0, 0.0, 12.47], [-9.66, -6.83, 12.47], [-9.66, -8.2, 14.41], [-3.86, -9.56, 14.41], [0.0, 0.0, 16.34], [-9.66, -6.83, 16.34], [-9.66, -8.2, 18.27], [-3.86, -9.56, 18.27], [-7.71, -0.03, 20.16], [-9.66, -6.82, 20.24], [-9.66, -8.14, 22.21], [-3.85, -9.55, 22.05], [-3.98, -10.87, 23.98], [-9.68, -6.9, 24.27], [-4.28, -0.57, 36.69], [-2.99, -2.75, 36.69], [-1.7, -0.56, 34.95], [-4.28, -0.56, 32.83], [-2.99, -2.75, 32.83], [-1.7, -0.55, 30.73], [-4.35, -0.56, 28.32], [-3.0, -2.73, 28.73], [-1.72, -0.52, 26.68], [-8.15, -2.75, 36.69], [-6.86, -4.94, 36.69], [-5.56, -2.75, 34.95], [-8.14, -2.75, 32.83], [-6.86, -4.93, 32.83], [-5.57, -2.73, 30.75], [-8.12, -2.76, 28.4], [-6.89, -4.95, 28.78], [-5.55, -2.91, 26.49], [-8.15, -7.12, 36.69], [-6.86, -9.31, 36.69], [-5.56, -7.12, 34.95], [-8.14, -7.12, 32.83], [-6.86, -9.3, 32.83], [-5.57, -7.14, 30.72], [-8.18, -7.15, 28.32], [-6.9, -9.3, 28.71], [-5.52, -7.02, 26.6], [-4.28, -4.94, 36.69], [-2.99, -7.12, 36.69], [-9.43, -4.93, 34.95], [-4.28, -4.93, 32.83], [-2.99, -7.12, 32.83], [-9.42, -4.93, 30.75], [-4.26, -4.93, 28.6], [-2.95, -7.13, 28.74], [-1.8, -4.92, 26.5], [-4.28, -9.31, 36.69], [-6.86, -0.57, 36.69], [-9.43, -9.3, 34.95], [-4.28, -9.3, 32.83], [-6.86, -0.56, 32.83], [-9.42, -9.31, 30.71], [-4.23, -9.29, 28.45], [-6.84, -0.58, 28.72], [-9.54, -9.38, 26.21]], "relaxed_positions_A": [[-5.8, -3.14, 7.12], [-7.73, -4.24, 6.51], [-7.73, -5.46, 8.53], [-5.8, -1.36, 8.63], [-5.79, -2.75, 10.57], [-7.73, -4.12, 10.53], [-7.73, -5.46, 12.47], [-5.8, -1.37, 12.47], [-5.8, -2.73, 14.41], [-7.73, -4.1, 14.41], [-7.73, -5.46, 16.34], [-5.8, -1.37, 16.34], [-5.8, -2.73, 18.27], [-7.73, -4.1, 18.27], [-7.71, -5.43, 20.23], [-5.78, -1.39, 20.22], [-5.78, -2.63, 22.23], [-7.67, -4.08, 22.19], [-7.53, -5.49, 24.12], [-5.78, -1.16, 24.18], [-1.94, -3.14, 7.12], [-3.87, -4.24, 6.51], [-3.86, -5.46, 8.53], [-1.93, -1.36, 8.63], [-1.93, -2.75, 10.57], [-3.86, -4.12, 10.53], [-3.86, -5.46, 12.47], [-1.93, -1.37, 12.47], [-1.93, -2.73, 14.41], [-3.86, -4.1, 14.41], [-3.86, -5.46, 16.34], [-1.93, -1.37, 16.34], [-1.93, -2.73, 18.27], [-3.86, -4.1, 18.27], [-3.86, -5.44, 20.22], [-1.92, -1.37, 20.21], [-1.91, -2.76, 22.13], [-3.87, -4.07, 22.18], [-3.94, -5.48, 24.1], [-1.9, -1.58, 24.15], [-5.8, -8.6, 7.12], [-7.73, -9.7, 6.51], [-7.73, -10.92, 8.53], [-5.8, -6.83, 8.63], [-5.79, -8.21, 10.57], [-7.73, -9.59, 10.53], [-3.86, 0.0, 12.47], [-5.8, -6.83, 12.47], [-5.8, -8.2, 14.41], [-7.73, -9.56, 14.41], [-3.86, 0.0, 16.34], [-5.8, -6.83, 16.34], [-5.8, -8.2, 18.27], [-7.73, -9.56, 18.27], [-3.87, -0.01, 20.19], [-5.79, -6.8, 20.14], [-5.78, -8.28, 21.94], [-7.73, -9.57, 22.11], [-3.7, 0.04, 24.09], [-5.74, -6.98, 23.83], [-9.66, -8.6, 7.12], [-3.87, -9.7, 6.51], [-3.86, -10.92, 8.53], [-9.66, -6.83, 8.63], [-9.66, -8.21, 10.57], [-3.86, -9.59, 10.53], [0.0, 0.0, 12.47], [-9.66, -6.83, 12.47], [-9.66, -8.2, 14.41], [-3.86, -9.56, 14.41], [0.0, 0.0, 16.34], [-9.66, -6.83, 16.34], [-9.66, -8.2, 18.27], [-3.86, -9.56, 18.27], [-7.7, -0.02, 20.18], [-9.65, -6.81, 20.24], [-9.63, -8.13, 22.22], [-3.82, -9.56, 22.08], [-3.95, -10.83, 24.05], [-9.63, -6.88, 24.3], [-4.34, -0.63, 36.84], [-3.05, -2.81, 36.84], [-1.76, -0.62, 35.1], [-4.34, -0.62, 32.98], [-3.05, -2.81, 32.98], [-1.76, -0.62, 30.85], [-4.4, -0.64, 28.47], [-3.07, -2.78, 28.8], [-1.77, -0.55, 26.7], [-8.2, -2.81, 36.84], [-6.91, -5.0, 36.84], [-5.62, -2.8, 35.1], [-8.2, -2.81, 32.98], [-6.91, -4.99, 32.98], [-5.62, -2.81, 30.86], [-8.17, -2.81, 28.49], [-6.94, -5.01, 28.85], [-5.63, -3.03, 26.38], [-8.2, -7.18, 36.84], [-6.91, -9.37, 36.84], [-5.62, -7.17, 35.1], [-8.2, -7.18, 32.98], [-6.91, -9.36, 32.98], [-5.62, -7.18, 30.83], [-8.24, -7.18, 28.47], [-6.97, -9.35, 28.8], [-5.61, -7.16, 26.55], [-4.34, -5.0, 36.84], [-3.05, -7.18, 36.84], [-9.48, -4.99, 35.1], [-4.34, -4.99, 32.98], [-3.05, -7.18, 32.98], [-9.48, -4.98, 30.86], [-4.32, -4.99, 28.65], [-3.01, -7.17, 28.8], [-1.83, -4.92, 26.5], [-4.34, -9.37, 36.84], [-6.91, -0.63, 36.84], [-9.48, -9.36, 35.1], [-4.34, -9.36, 32.98], [-6.91, -0.62, 32.98], [-9.48, -9.36, 30.84], [-4.28, -9.34, 28.58], [-6.9, -0.63, 28.84], [-9.54, -9.39, 26.25]], "largest_force_eV_per_A": 0.041}, "run_times": ["structure search with the learned potential PET-MAD and D3 (125 atoms): 293 s on 16 vCPUs (AMD EPYC).", "r²SCAN+rVV10 potentials and edges of a bulk crystal in our DFT code (2 atoms): 12 s on 16 vCPUs (AMD EPYC).", "HSE06 band edges of a bulk crystal in our DFT code (2 atoms): 4 s on 16 vCPUs (AMD EPYC).", "r²SCAN+rVV10 relaxation of a slab in our DFT code, 2 runs (80 to 125 atoms): 51 to 158 s each on 16 vCPUs (AMD EPYC, Intel Xeon).", "r²SCAN+rVV10 single point of a slab in our DFT code, 2 runs (80 to 125 atoms): 66 to 306 s each on 16 vCPUs (Intel Xeon).", "r²SCAN+rVV10 relaxation of a slab in our DFT code, 3 runs (45 to 125 atoms): 158 to 817 s each on 16 vCPUs (Intel Xeon).", "r²SCAN+rVV10 single point of a slab in our DFT code, 3 runs (45 to 125 atoms): 300 to 2,150 s each on 16 vCPUs (Intel Xeon)."]}